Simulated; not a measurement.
{"reaction": "RuF5 + GeH4 → RuHF4 + GeH3F", "what": "Exchange of ligands in the gas: F on Ru changes places with H on the Ge of GeH4.", "about": "One reaction of two uncharged molecules in the gas. The first is a precursor for atomic layer or chemical vapour deposition, a fragment of one or the product of its earlier exchanges, and the other a co-reactant, etchant, by-product or radical that it may meet. Such reactions run where doses overlap, and are only analogues of those on a surface. The reaction was listed by rule, so the same pair may react faster in another way, and its molecules may never have been made. Each is taken as a monomer, though some, such as BH3 and many of Al's, dimerise. Formulas show which atoms are joined, and no multiple bonds.", "method": {"program": "PySCF 2.15.1, in Gaussian basis sets with density fitting. Elements beyond Kr have scalar-relativistic core potentials, and lighter ones no relativity.", "search": "The learned potential OrbMol-v2 searched each molecule's shapes, conformers and spins. It sought the path from random guesses with the bonds half made, and by drawing the free molecules together, and followed each saddle down on both sides. Isomers of one complex are taken to interconvert freely.", "structures": "The lowest few forms of each molecule and the lowest path's saddles were relaxed in ωB97X-D3(BJ), in def2-TZVP with def2-SVP on C and H. So were that path's intermediates, and the reactants' complex and the deepest one where the potential binds them by over 34 kJ/mol, in one whole spin. That functional also gave the harmonic vibrations (by finite differences), the dipoles, the Mayer bond orders and the Hirshfeld charges, whose free atoms are spherical, spin-restricted Hartree–Fock ones.", "energies": "Single points on those structures in def2-TZVPD, with no counterpoise correction. ωB97M-V is the main method, and each molecule has the spin that is lowest in it. Open shells are unrestricted, and so is a singlet saddle, pair's complex or molecule with a partly filled d shell, where ωB97X-D3(BJ) finds that lower. Those states were tested for stability only in that functional, from which the others start. The d⁰ molecules of Cr, Ru and Os were tested too, unless a doubt says otherwise, but are taken as open shells only where all four functionals prefer that by 8 kJ/mol or more, since exact exchange favours it. Other singlet molecules are restricted and untested. r²SCAN has no exact exchange, and usually puts barriers too low. Spin–orbit coupling is left out, but for the levels of free O, OH and halogen atoms, which are from separate first-order PBE0 runs in our DFT code.", "CCSD(T)": "On restricted Hartree–Fock orbitals with a frozen core, in def2-TZVPP, plus MP2's change on going to def2-QZVPP. It isn't extrapolated to a complete basis. Transition metals' outer s and p shells, and the d shells of Ga to Br and In to I, are correlated in these valence bases with no counterpoise correction, which overbinds their saddles and complexes (by up to 26 kJ/mol, or 39%, in a few tests in MP2).", "thermal_terms": "Ideal gases at 1 bar, of rigid rotors with unscaled harmonic vibrations, each in one conformer. The entropy of modes under about 100 cm⁻¹ is damped by Grimme's formula. All the methods share these terms.", "rates": "Transition-state theory from the free reactants over each saddle, with Eckart's tunnelling. That is in series with their meeting, as hard spheres 5 Å across, and with the products' parting, by detailed balance with such a meeting (or for a single product, with its falling apart at kT/h). They're forward rates, in the limit of high pressure, with any complex in a steady state. An error of 10 kJ/mol changes one eightfold at 300 °C. The shared entropies' error can be tenfold too, and isn't in the spread."}, "known_errors": ["Against measurements on small molecules, ωB97M-V missed three of our five marks. Its reaction enthalpies are off by 7 kJ/mol on average (8%) in 27 cases with no transition metal, which passed, and by 20 (24%) in 14 with one, which missed. Its 16 rates of abstraction are off threefold on average, which passed. Its 12 other rates are off twentyfold, and their changes between like cases by 106%, which missed. The worst are its only two of transition metals: Ti(NMe2)4 with NH3 is ten million times too slow, for no known reason, and Fe(CO)4 with H2, which changes spin, 20,000 times too fast. Its 20 activation energies are off by 7 kJ/mol (42%), which missed. In that order CCSD(T), which lacks that Ti case, is off by 6%, 16%, elevenfold, eightfold and 21%. Four more cases have no calculated rate. Nearly all the rates are of silanes and germanes, and none is of Mo, W, Ru, Rh or Ir, nor of an exchange between centres, a silylation, an addition to an oxo or a transfer of O.", "In 47 random cases with a rate, most of them small, a separate search from other random starts gave one over ten times higher in 1 (2%), by 300,000 times, and over ten times lower in 2.", "DFT refines only the potential's lowest saddle for a stage, unless that fails. "], "molecules": {"RuF5": {"spin": "quartet", "reacting_bonds": ["Ru–F 1.83 Å, order 0.89"], "charges_e": ["Ru +1.02"], "dipole_D": 0.68, "symmetry_number": 4}, "GeH4": {"spin": "singlet", "reacting_bonds": ["Ge–H 1.53 Å, order 0.96"], "charges_e": ["Ge +0.24"], "dipole_D": 0.0, "symmetry_number": 12}, "RuHF4": {"spin": "quartet", "reacting_bonds": ["Ru–H 1.55 Å, order 0.93"], "charges_e": ["Ru +0.88"], "dipole_D": 0.58, "symmetry_number": 4}, "GeH3F": {"spin": "singlet", "reacting_bonds": ["Ge–F 1.75 Å, order 0.92"], "charges_e": ["Ge +0.41"], "dipole_D": 2.18, "symmetry_number": 3}}, "reaction_enthalpy_at_298_K_kJ_mol": {"ωB97M-V": -147.9, "PW6B95-D3(BJ)": -140.7, "PBE0-D3(BJ)": -135.4, "r²SCAN-D4": -114.0, "CCSD(T)": -150.7, "range": "36.7 kJ/mol, 27% of their mean size", "signs": "agree"}, "of_which_zero_point_kJ_mol": 2.3, "reaction_entropy_at_298_K_J_mol_K": 16.9, "ωB97M-V_reaction_free_energy_at_1_bar_kJ_mol": {"100 °C": -154.1, "200 °C": -155.7, "300 °C": -157.3, "400 °C": -158.8}, "paths": [{"whole_spin": "quartet", "tries": 240, "path": "The lowest found. A lower one may exist.", "stages": [{"saddle_between": "the reactants' complex and the products' complex, by descents in DFT", "imaginary_mode_cm-1": "286i", "enthalpy_over_the_free_reactants_at_298_K_kJ_mol": {"ωB97M-V": -43.5, "PW6B95-D3(BJ)": -42.5, "PBE0-D3(BJ)": -38.9, "r²SCAN-D4": -40.0, "CCSD(T)": -44.4, "range": "5.5 kJ/mol, 13% of their mean size", "signs": "agree"}, "of_which_zero_point_kJ_mol": 7.2, "entropy_at_298_K_J_mol_K": -139.3, "parting": ["Ru–F 1.95 Å, order 0.55", "Ge–H 1.88 Å, order 0.28"], "forming": ["Ru–H 1.68 Å, order 0.63", "Ge–F 2.14 Å, order 0.28"], "other_bonds_between_the_two": ["Ru–Ge 2.96 Å, order 0.19"], "charge_on_the_first_reactants_atoms_e": -0.27, "spin_on_them": 3.01, "structure_Å": "Ru 0.00 0.00 0.00; F 0.59 1.53 -0.80; F -1.64 0.72 0.46; F 0.87 0.40 1.54; F -0.43 -1.69 0.63; F -0.64 -0.61 -1.73; Ge 0.98 -1.99 -1.96; H 1.38 -0.73 -0.62; H 1.45 -1.19 -3.16; H 2.14 -2.66 -1.20; H -0.17 -2.97 -2.11"}], "lowest_complexes_found": [{"what": "the products' complex", "enthalpy_over_the_free_reactants_at_298_K_kJ_mol": {"ωB97M-V": -213.8, "PW6B95-D3(BJ)": -199.3, "PBE0-D3(BJ)": -191.7, "r²SCAN-D4": -180.4, "range": "33.4 kJ/mol, 17% of their mean size", "signs": "agree"}, "entropy_at_298_K_J_mol_K": -117.0, "parting": ["Ru–F 2.29 Å, order 0.17", "Ge–H 4.98 Å, order 0.00"], "forming": ["Ru–H 1.55 Å, order 0.92", "Ge–F 1.80 Å, order 0.70"], "charge_on_the_first_reactants_atoms_e": -0.37, "spin_on_them": 3.03}, {"what": "the reactants' complex", "enthalpy_over_the_free_reactants_at_298_K_kJ_mol": {"ωB97M-V": -73.1, "PW6B95-D3(BJ)": -74.1, "PBE0-D3(BJ)": -73.5, "r²SCAN-D4": -77.7, "range": "4.6 kJ/mol, 6% of their mean size", "signs": "agree"}, "entropy_at_298_K_J_mol_K": -132.8, "parting": ["Ru–F 1.85 Å, order 0.80", "Ge–H 1.62 Å, order 0.55"], "forming": ["Ru–H 1.82 Å, order 0.38", "Ge–F 2.85 Å, order 0.03"], "other_bonds_between_the_two": ["Ru–Ge 3.07 Å, order 0.23"], "charge_on_the_first_reactants_atoms_e": -0.25, "spin_on_them": 3.01}]}], "rates": {"°C": [100, 200, 300, 400], "log10_rate_constant_cm3_per_molecule_and_s": {"ωB97M-V": [-9.5, -9.6, -9.7, -10.0], "PW6B95-D3(BJ)": [-9.5, -9.6, -9.8, -10.1], "PBE0-D3(BJ)": [-9.6, -9.7, -10.0, -10.3], "r²SCAN-D4": [-9.5, -9.6, -9.9, -10.3], "CCSD(T)": [-9.5, -9.5, -9.7, -10.0], "range": [0.1, 0.2, 0.3, 0.3]}, "ωB97M-V_log10_chance_per_collision": [0.0, -0.1, -0.3, -0.6], "ωB97M-V_limited_at_300_°C_by": "a saddle", "ωB97M-V_tunnelling_factor_at_the_highest_saddle": [1.0, 1.0, 1.0, 1.0]}, "doubts": ["Some of these results are doubtful; see the notes after them."], "notes_on_the_results": {"doubts": ["Its highest saddle lies below the free reactants in electronic energy, where transition-state theory overstates the rate. No barrier was sought on the way into the complex before it."]}, "run_times": ["search over shapes, conformers and spins, with the learned potential OrbMol-v2, 4 runs (5 to 6 atoms): 10 to 32 s each on 4 vCPUs (AMD EPYC, Intel Xeon).", "ωB97X-D3(BJ) relaxations and vibrations, and single points in four functionals, in PySCF, 2 runs (6 atoms): 1,166 to 4,537 s each on 16 vCPUs (AMD EPYC).", "ωB97X-D3(BJ) relaxations and vibrations, and single points in four functionals, in PySCF, 2 runs (5 atoms): 24 to 65 s each on 4 vCPUs (AMD EPYC, Intel Xeon).", "search for a reaction's path, with the learned potential OrbMol-v2, 2 runs (11 atoms): 249 to 422 s each on 16 vCPUs (AMD EPYC).", "ωB97X-D3(BJ) saddle search and vibrations, and single points in four functionals, in PySCF (11 atoms): 8,004 s on 8 vCPUs (AMD EPYC).", "ωB97X-D3(BJ) relaxation of a complex, its vibrations, and single points in four functionals, in PySCF, 2 runs (11 atoms): 1,672 to 2,337 s each on 8 vCPUs (Intel Xeon).", "CCSD(T) in a triple-zeta basis, and MP2 in that and a quadruple-zeta one, in PySCF (11 atoms): 13,071 s on 32 vCPUs (AMD EPYC).", "CCSD(T) in a triple-zeta basis, and MP2 in that and a quadruple-zeta one, in PySCF, 2 runs (6 atoms): 1,188 to 1,750 s each on 16 vCPUs (AMD EPYC, Intel Xeon).", "CCSD(T) in a triple-zeta basis, and MP2 in that and a quadruple-zeta one, in PySCF, 2 runs (5 atoms): 44 to 47 s each on 4 vCPUs (AMD EPYC, Intel Xeon)."]}